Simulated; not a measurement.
{"subject": "Segregation of Zr to the Σ11 (332)[1-10] symmetric tilt boundary of Mo (bcc)", "series": ["Guests at the Σ11 (332)[1-10] symmetric tilt boundary of Mo (bcc), in which the guest changes", "Zr at the grain boundaries of Mo (bcc), in which the boundary changes", "Zr at the Σ11 (332)[1-10] symmetric tilt boundary of bcc metals, in which the host changes"], "method": "Plane-wave PAW r²SCAN, at a cutoff of 450 eV, with no spin–orbit coupling, zero-point energy or entropy. The periodic cell has 152 sites and one guest for every 0.93 nm² of the boundary, 10.3 Å from its images. Its size is fixed, and its second boundary, whose atoms are held, is 13.0 Å away. The learned potential PET-MAD proposed forms at the boundary from 21 starts. r²SCAN relaxed 6 of those forms, mostly the likeliest to be lowest. The perfect crystal, in a cell of 128 sites, was searched likewise. The starts had the guest both on sites and in holes, and an atom that it replaces goes to the perfect crystal. A guest beside a vacancy wasn't tried, and a large one may lie lower there. Relaxations ran to 0.015 eV/Å, looser than the program's default, on 4 k-points with a Gaussian smearing of 0.25 eV. Each energy is a single point on 24 k-points, at a smearing of 0.15 eV, with a search for lower electronic states, extrapolated to no smearing. In those the program solves a few k-points and interpolates to the rest, which isn't its default, and the search's trials take a coarser mesh. The other cells' meshes are about as dense. The other methods are such single points on r²SCAN's lowest structures, scaled to their own volume of Mo: PBEsol (300 eV, lengths × 0.9932) and RPBE (300 eV, lengths × 1.008). Neighbours are an element's atoms up to 1.25 times as far as its nearest. A segregation energy is a form's energy less that of the guest's lowest form in the perfect crystal, so a negative one means that the boundary binds it. Whether the guest would dissolve or precipitate isn't tested.", "known_errors": "In our tests on 14 cases in metals, twice the area moved the lowest segregation energy by 0.04 eV on average (6% of the mean size, and at most 0.20 eV), and the change in the work of separation by 0.05 eV on average (5% of the mean size, and at most 0.39 eV). Harder searches on other potentials found a form over 0.05 eV lower, in the bulk or at the boundary, in none of 40 random cases, and on the faces in 1 of 40.", "lab_check": "This sort missed its lab check, of segregation energies in metals. Differences between guests' enthalpies in one metal were off by 0.43 eV, or 139% of their measured size. The median of three of our higher-energy boundaries stood for a polycrystal. Ours is the lowest site's energy at 0 K, while a measurement is made hot, and averages over many sites.", "clean_boundary": {"method": "r²SCAN", "crystal": "bcc", "sigma": 11, "disorientation_deg": 50.48, "energy_J_m2": 1.934, "excess_volume_A": 0.22, "work_of_separation_J_m2": 4.58, "roomiest_hole_radius_A": 2.0, "roomiest_hole_radius_in_the_bulk_A": 1.76, "repeat_in_coincidence_cells": 1, "found_by": "A search of 5,443 trials on interatomic potentials, ranked by the learned PET-MAD, varied the grains' slide, the boundary's number of atoms and its repeat, at the crystal's composition. r²SCAN relaxed the lowest candidates, and this is the lowest of those that ended soundly, or the simplest that ties with it. Another form lies within 3% of its energy."}, "in_the_perfect_crystal": [{"form": "in place of Mo", "r²SCAN": {"site_without_the_guest": {"neighbours": "14 Mo at a mean 2.91 Å", "Voronoi_volume_A3": 15.6}, "guest_to_neighbours_A": {"Mo": [2.78, 2.78, 2.78, 2.78, 2.78, 2.78, 2.78, 2.78, 3.17, 3.17, 3.17, 3.17, 3.17, 3.17]}, "guest_Voronoi_volume_A3": 16.4, "largest_move_of_the_host_A": 0.05, "guest_Bader_charge_e": 1.2}}], "at_the_boundary": [{"form": "in place of Mo, 1.0 Å from the plane (the roomiest site)", "such_places_per_nm2": 8.59, "r²SCAN": {"site_without_the_guest": {"neighbours": "13 Mo at a mean 2.99 Å", "Voronoi_volume_A3": 17.8}, "guest_to_neighbours_A": {"Mo": [2.78, 2.78, 2.91, 2.92, 2.96, 2.97, 2.98, 3.08, 3.17, 3.18, 3.22, 3.38, 3.44, 3.44]}, "guest_Voronoi_volume_A3": 19.0, "largest_move_of_the_host_A": 0.16, "guest_Bader_charge_e": 1.29, "segregation_energy_eV": -0.81}}, {"form": "in place of Mo, 2.5 Å from the plane", "such_places_per_nm2": 8.59, "r²SCAN": {"site_without_the_guest": {"neighbours": "13 Mo at a mean 2.91 Å", "Voronoi_volume_A3": 16.5}, "guest_off_that_site_A": 0.49, "guest_to_neighbours_A": {"Mo": [2.77, 2.77, 2.89, 2.89, 2.9, 2.98, 2.98, 3.14, 3.16, 3.16, 3.2, 3.4, 3.41, 3.45]}, "guest_Voronoi_volume_A3": 18.9, "largest_move_of_the_host_A": 0.65, "guest_Bader_charge_e": 1.29, "segregation_energy_eV": -0.46}}, {"form": "in place of Mo, 3.8 Å from the plane", "such_places_per_nm2": 8.59, "r²SCAN": {"site_without_the_guest": {"neighbours": "14 Mo at a mean 2.91 Å", "Voronoi_volume_A3": 15.8}, "guest_to_neighbours_A": {"Mo": [2.76, 2.76, 2.76, 2.81, 2.81, 2.82, 2.9, 3.05, 3.05, 3.17, 3.22, 3.23, 3.23, 3.3]}, "guest_Voronoi_volume_A3": 17.3, "largest_move_of_the_host_A": 0.55, "guest_Bader_charge_e": 1.24, "segregation_energy_eV": 0.01}}, {"form": "in place of Mo, 3.1 Å from the plane (the tightest site)", "such_places_per_nm2": 8.59, "r²SCAN": {"site_without_the_guest": {"neighbours": "12 Mo at a mean 2.85 Å", "Voronoi_volume_A3": 15.3}, "guest_to_neighbours_A": {"Mo": [2.62, 2.74, 2.77, 2.77, 2.77, 2.79, 2.79, 2.79, 3.15, 3.16, 3.16, 3.17, 3.25, 3.26]}, "guest_Voronoi_volume_A3": 16.1, "largest_move_of_the_host_A": 0.09, "guest_Bader_charge_e": 1.16, "segregation_energy_eV": 0.18}}, {"form": "in place of Mo, 1.9 Å from the plane", "such_places_per_nm2": 8.59, "r²SCAN": {"site_without_the_guest": {"neighbours": "12 Mo at a mean 2.83 Å", "Voronoi_volume_A3": 15.5}, "guest_to_neighbours_A": {"Mo": [2.59, 2.71, 2.77, 2.77, 2.79, 2.79, 2.85, 2.86, 3.13, 3.15, 3.15, 3.17]}, "guest_Voronoi_volume_A3": 16.6, "largest_move_of_the_host_A": 0.13, "guest_Bader_charge_e": 1.1, "segregation_energy_eV": 0.37}}, {"form": "in place of Mo, 0.7 Å from the plane", "such_places_per_nm2": 8.59, "r²SCAN": {"site_without_the_guest": {"neighbours": "12 Mo at a mean 2.84 Å", "Voronoi_volume_A3": 15.6}, "guest_to_neighbours_A": {"Mo": [2.59, 2.67, 2.72, 2.8, 2.81, 2.9, 2.94, 3.03, 3.04, 3.08, 3.08, 3.18]}, "guest_Voronoi_volume_A3": 17.0, "largest_move_of_the_host_A": 0.17, "guest_Bader_charge_e": 1.03, "segregation_energy_eV": 0.71}}], "lowest_form": {"segregation_energy_eV": {"r²SCAN": -0.81, "PBEsol": -0.73, "RPBE": -0.72}, "agreement": "The methods agree on the sign. In r²SCAN, PBEsol and RPBE the boundary binds the guest. They span 0.09 eV, or 11% of the largest."}, "cohesion": {"method": "The cell is parted at the weakest cut that was found for the clean boundary (others may be as weak) by 13 Å of vacuum, with a dipole correction, and relaxed. The change in the work of separation is the guest's energy on the faces less that in its lowest form at the boundary (Rice and Wang's measure), so a positive one strengthens it and a negative one embrittles it. This is ideal brittle parting, with no plasticity, and it matters only as far as the guest gathers there. r²SCAN relaxed 2 of the potential's forms on the faces. Some places that would also draw an added Mo atom out of the perfect crystal aren't counted for an added guest.", "lab_check": "This sort passed its lab check, of the sign of a guest's effect on cohesion in metals. Most of those measurements are loose, and the size of the change is unchecked.", "with_the_guest_in_its_lowest_form_on_or_just_under_either_face": {"form": "in place of Mo, 0.3 Å beyond the outermost plane of a face", "r²SCAN": {"site_without_the_guest": {"neighbours": "7 Mo at a mean 2.78 Å"}, "guest_off_that_site_A": 0.32, "guest_to_neighbours_A": {"Mo": [2.77, 2.78, 2.84, 2.84, 3.1, 3.11, 3.21]}, "largest_move_of_the_host_A": 0.07, "guest_Bader_charge_e": 1.0, "change_in_work_function_eV": -0.25, "segregation_energy_eV": -1.23}, "change_in_work_of_separation_eV_per_guest": {"r²SCAN": -0.42, "PBEsol": -0.49, "RPBE": -0.35}, "at_this_coverage": {"r²SCAN": {"J_m2": -0.07, "percent_of_the_clean_work": -1.6}}, "agreement": "The methods agree on the sign. In r²SCAN, PBEsol and RPBE it lowers the work of separation of the boundary. They span 0.14 eV, or 29% of the largest."}, "with_the_guest_left_where_that_cut_finds_it": {"form": "in place of Mo, 0.2 Å beneath the outermost plane of a face", "r²SCAN": {"site_without_the_guest": {"neighbours": "9 Mo at a mean 2.80 Å"}, "guest_off_that_site_A": 0.34, "guest_to_neighbours_A": {"Mo": [2.81, 2.81, 2.87, 2.87, 2.87, 2.87, 3.14, 3.24, 3.24]}, "largest_move_of_the_host_A": 0.22, "guest_Bader_charge_e": 1.01, "change_in_work_function_eV": -0.14, "segregation_energy_eV": -0.83}, "change_in_work_of_separation_eV_per_guest": {"r²SCAN": -0.03, "PBEsol": -0.09, "RPBE": 0.01}, "at_this_coverage": {"r²SCAN": {"J_m2": -0.01, "percent_of_the_clean_work": -0.1}}, "agreement": "In PBEsol it lowers the work of this parting, which isn't the easiest. In r²SCAN and RPBE the value is within 0.05 eV of zero. They span 0.10 eV, or 111% of the largest."}}, "structure": {"about": "The lowest form at the boundary, relaxed in r²SCAN, in Å, from the guest outwards. The boundary is normal to z.", "cell": [[8.912, 5.225, 0.0], [-8.912, 5.225, 0.0], [0.0, 0.0, 25.967]], "atoms": "Zr 0.00 0.00 0.00; Mo 2.37 -1.45 0.02; Mo -2.37 -1.45 0.01; Mo 2.26 1.29 1.31; Mo -2.27 1.29 1.31; Mo -2.27 1.46 -1.23; Mo 2.27 1.45 -1.23; Mo 0.00 -2.39 -1.77; Mo 0.00 -2.58 1.69; Mo 0.00 0.52 -3.12; Mo 0.00 0.33 3.16; Mo 0.00 2.72 1.72; Mo 0.00 2.87 -1.79; Mo -2.21 -0.90 -2.48; Mo 2.21 -0.90 -2.48; Mo 2.20 -1.09 2.52; Mo -2.21 -1.09 2.52; Mo -2.21 3.83 0.02; Mo 2.21 3.83 0.02; Mo -4.49 0.02 -0.30; Mo 4.49 0.02 -0.31; Mo -2.23 -3.79 -1.23; Mo 2.23 -3.79 -1.23; Mo 2.23 1.77 3.83; Mo -2.23 1.77 3.83; Mo -2.22 1.94 -3.84; Mo 2.23 1.94 -3.84; Mo 0.00 -1.86 -4.48; Mo 0.00 -2.05 4.47; Mo 0.00 -5.22 -0.26; Mo -4.48 -2.36 -1.81; Mo 4.48 -2.35 -1.81; Mo 4.47 -2.56 1.69; Mo -4.47 -2.55 1.69; Mo 4.45 0.31 3.14; Mo -4.46 0.31 3.14; Mo -4.46 0.50 -3.14; Mo 4.47 0.50 -3.14; Mo 0.00 3.18 4.47; Mo -2.23 -3.28 -3.83; Mo 2.24 -3.28 -3.83; Mo 0.00 3.37 -4.48; Mo 2.23 -3.46 3.83; Mo -2.23 -3.46 3.83; Mo -2.23 -0.43 -5.15; Mo 2.23 -0.43 -5.15; Mo 0.00 -4.70 -3.12; Mo 2.23 -0.62 5.17; Mo -2.23 -0.62 5.17; Mo 0.00 -4.89 3.14; Mo 0.00 0.80 5.82; Mo 0.00 1.00 -5.82; Mo -4.46 -1.86 -4.48; Mo 4.46 -1.86 -4.48; Mo 4.45 -2.05 4.47; Mo -4.46 -2.05 4.47; Mo 6.69 1.25 1.32; Mo -6.69 1.25 1.32; Mo 0.00 -4.22 -5.83; Mo -6.69 -0.90 -2.49; Mo 6.70 -0.90 -2.49; Mo 2.23 2.23 6.50; Mo -2.23 2.23 6.50; Mo 6.67 -1.08 2.54; Mo -6.68 -1.08 2.54; Mo 2.23 2.43 -6.50; Mo -2.23 2.43 -6.50; Mo 0.00 -1.36 -7.17; Mo 0.00 -4.42 5.82; Mo 0.00 -1.58 7.17; Mo 4.45 0.80 5.82; Mo -4.46 0.80 5.82; Mo 4.45 1.00 -5.83; Mo -4.46 1.00 -5.83; Mo 2.23 -2.79 -6.50; Mo -2.23 -2.79 -6.50; Mo 2.22 -3.00 6.50; Mo -2.23 -3.00 6.50; Mo 0.00 3.65 7.17; Mo 2.22 0.06 -7.82; Mo -2.23 0.06 -7.82; Mo 0.00 3.86 -7.18; Mo 2.22 -0.15 7.84; Mo -2.23 -0.15 7.84; Mo -6.69 -0.42 -5.16; Mo 6.69 -0.42 -5.16; Mo 6.68 -0.62 5.17; Mo -6.69 -0.62 5.17; Mo 4.46 -1.36 -7.18; Mo -4.46 -1.36 -7.18; Mo 4.45 -1.58 7.17; Mo -4.46 -1.58 7.17; Mo 0.00 1.27 8.52; Mo 0.00 1.49 -8.53; Mo 0.00 -3.73 -8.53; Mo 0.00 -3.95 8.52; Mo 4.45 1.27 8.52; Mo -4.46 1.27 8.52; Mo 2.23 -2.32 -9.17; Mo -2.23 -2.32 -9.17; Mo 4.45 1.49 -8.53; Mo -4.46 1.49 -8.53; Mo 2.22 -2.53 9.17; Mo -2.23 -2.53 9.17; Mo 2.22 2.69 9.17; Mo -2.23 2.69 9.17; Mo 2.23 2.91 -9.17; Mo -2.23 2.91 -9.17; Mo 0.00 -0.88 -9.86; Mo 0.00 -1.10 9.87; Mo 6.68 0.06 -7.82; Mo -6.69 0.06 -7.82; Mo 6.68 -0.15 7.84; Mo -6.69 -0.15 7.84; Mo 2.22 0.56 -10.44; Mo -2.23 0.56 -10.44; Mo 0.00 4.12 9.87; Mo 2.22 0.30 10.51; Mo -2.23 0.30 10.51; Mo 0.00 4.35 -9.86; Mo 4.45 -0.87 -9.86; Mo -4.46 -0.87 -9.86; Mo 4.45 -1.10 9.87; Mo -4.46 -1.10 9.87; Mo 0.00 1.75 11.20; Mo 0.00 2.01 -11.35; Mo 0.00 -3.47 11.20; Mo 0.00 -3.21 -11.35; Mo 2.22 -1.80 -11.66; Mo -2.23 -1.80 -11.66; Mo 2.22 -2.05 11.79; Mo -2.23 -2.05 11.79; Mo 4.45 1.75 11.20; Mo -4.46 1.75 11.20; Mo 2.22 3.42 -11.66; Mo -2.23 3.42 -11.66; Mo 4.45 2.01 -11.35; Mo -4.46 2.01 -11.35; Mo 2.22 3.17 11.79; Mo -2.23 3.17 11.79; Mo 6.68 0.56 -10.44; Mo -6.69 0.56 -10.44; Mo 6.68 0.31 10.51; Mo -6.69 0.30 10.51; Mo 0.00 -0.60 12.69; Mo 2.22 0.81 -12.97; Mo -2.23 0.81 -12.97; Mo 4.45 -0.60 12.69; Mo -4.46 -0.60 12.69; Mo 0.00 4.62 12.69; Mo 6.68 0.81 -12.97; Mo -6.69 0.81 -12.97"}, "run_times": ["relaxations with the learned potential PET-MAD, which propose the guest's sites, 3 runs (128 to 152 atoms): 69 to 225 s each on 16 vCPUs (AMD EPYC, Intel Xeon).", "r²SCAN relaxation, 14 runs (128 to 152 atoms): 177 to 1,606 s each on 8 vCPUs (AMD EPYC, Intel Xeon).", "r²SCAN single point, with a search for lower electronic states, in the DFT code, 3 runs (128 to 152 atoms): 340 to 1,422 s each on 16 vCPUs (AMD EPYC).", "PBEsol stresses of the perfect crystal, for its lattice, in the DFT code (1 atoms): 5 s on 16 vCPUs (AMD EPYC).", "PBEsol single point, with a search for lower electronic states, in the DFT code, 2 runs (128 atoms): 144 to 227 s each on 16 vCPUs (AMD EPYC).", "RPBE stresses of the perfect crystal, for its lattice, in the DFT code (1 atoms): 4 s on 16 vCPUs (AMD EPYC).", "RPBE single point, with a search for lower electronic states, in the DFT code, 2 runs (128 atoms): 100 to 154 s each on 16 vCPUs (AMD EPYC, Intel Xeon).", "r²SCAN single point, with a search for lower electronic states, in the DFT code, 8 runs (152 atoms): 41 to 70 s each on one H100.", "PBEsol single point, with a search for lower electronic states, in the DFT code, 3 runs (152 atoms): 21 to 45 s each on one H100.", "PBEsol single point, with a search for lower electronic states, in the DFT code, 2 runs (152 atoms): 20 to 30 s each on one H200.", "RPBE single point, with a search for lower electronic states, in the DFT code, 3 runs (152 atoms): 21 to 29 s each on one H100.", "RPBE single point, with a search for lower electronic states, in the DFT code, 2 runs (152 atoms): 21 to 26 s each on one H200.", "r²SCAN relaxation (152 atoms): 21 s on one H200.", "r²SCAN relaxation, 3 runs (152 atoms): 19 to 26 s each on one H100.", "r²SCAN single point, with a search for lower electronic states, in the DFT code (152 atoms): 59 s on one H200."]}